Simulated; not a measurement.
{"formula": "Ce2O(CN2)2", "space_group": "C2/c", "property": "effective masses", "method": {"name": "r²SCAN without spin–orbit coupling or phonons, as the bare bands' conductivity masses, averaged over each edge's carriers at 300 K", "program": "The DFT code and BoltzTraP2 26.3.1"}, "notes": ["A carrier's mass is the harmonic mean over directions.", "The distance to the next band is the least at one k-point, among the states within 0.1 eV of the edge.", "A density-of-states mass is that of one band with both spins which would hold as many carriers.", "The moments are held in their order, which a real crystal may have lost at 300 K. Another order, even of nearly the same energy, can halve or double a heavy mass.", "Values are capped at 50 mₑ. A heavier mass is only rough, and the interpolation's noise can make it far too light.", "Coordinates of k are in the reciprocal axes of the conventional cell.", "The remaining notes are on the crystal's structure and ground state.", "r²SCAN leaves the 4f electron of trivalent Ce at the Fermi level, which can make an insulator a metal. A partly filled 4f shell has several states in r²SCAN, and a calculation can end in one that is up to 0.1 eV per atom above the lowest.", "r²SCAN can choose the wrong magnetic order, or give one to a crystal that really has none."], "caution": "Some of these results are doubtful; see the notes after them.", "structure": {"cell": {"a": 13.441, "b": 6.169, "c": 6.06, "beta": 104.9}, "sites": [["Ce", "8f", 0.1004, 0.2144, 0.0747], ["C", "8f", 0.1529, 0.274, 0.6106], ["O", "4e", 0, 0.97, 0.25], ["N", "8f", 0.0925, 0.3835, 0.4662], ["N", "8f", 0.2086, 0.1572, 0.754]], "relaxed_in": "r²SCAN", "starting_structure": "a guess, made by putting other elements into another crystal's structure, and relaxing or resizing it with learned potentials"}, "values": {"electron_mass_mₑ": 23, "electron_masses_by_direction_mₑ": {"at 6° from the normal to the ab plane": 11, "along b": 39, "at 6° from a": "over 50"}, "electron_density_of_states_mass_mₑ": 13, "effective_density_of_conduction_states_at_300_K_per_cm3": 1.1e+21, "conduction_bottom_at": "Γ", "distance_to_the_next_conduction_band_of_its_spin_eV": 0.0, "distance_to_the_conduction_bottom_of_the_other_spin_eV": 0.55, "hole_mass_mₑ": "over 50", "hole_masses_by_direction_mₑ": {"at 26° from [10−1]": "over 50", "along b": "over 50", "at 16° from [101]": "over 50"}, "hole_density_of_states_mass_mₑ": 28, "effective_density_of_valence_states_at_300_K_per_cm3": 3.7e+21, "valence_top_at": "Γ", "distance_to_the_next_valence_band_of_its_spin_eV": 0.0, "distance_to_the_valence_top_of_the_other_spin_eV": 2.31}, "ground_state": {"method": "r²SCAN", "program": "dft", "energy_above_hull_meV_per_atom": 7, "magnetic_order": "ferromagnetic", "kind_of_order_is_decided_in_this_method": false}, "notes_on_the_results": {"notes": ["Electrons, whose edge lies at Γ: 11.3 mₑ at 6° from the normal to the ab plane, 39.1 along b and 73 at 6° from a, with a harmonic mean of 23.4. Their density-of-states mass, that of one band with both spins which would hold as many carriers as all their valleys do, is 12.8 mₑ. At the edge's own wavevector, the next band of its spin lies 0.04 eV higher. Among the states within 0.1 eV of the edge, that vertical distance falls to zero. The other spin's edge lies about 0.55 eV higher.", "Holes, whose edge lies at Γ: 75 mₑ at 26° from [10−1], 180 along b and 220 at 16° from [101], with a harmonic mean of 130. Their density-of-states mass, that of one band with both spins which would hold as many carriers as all their valleys do, is 27.9 mₑ. At the edge's own wavevector, the next band of its spin lies 0.06 eV lower. Among the states within 0.1 eV of the edge, that vertical distance falls to zero. The other spin's edge lies about 2.31 eV lower.", "HSE06 puts the conduction bottom near k = (0.25, 0.25, −0.25), so the electrons' masses may differ from these.", "HSE06 puts the valence top at zone-boundary point k = (0.5, 0.5, 0), so the holes' masses may differ from these.", "The gap of these bands, 0.82 eV, is well under HSE06's, 3.63, so their edges may be other states than the real ones, or have other shapes.", "The conduction band may be cerium's 4f, which r²SCAN misplaces.", "The interpolation failed our checks on a uniform k-mesh of 245 points, so these masses are from one of 640, with any finer points near the band edges.", "The remaining notes are on the crystal's structure and ground state.", "The magnetic order is undecided, since the lowest states are too close to rank with confidence.", "The gap depends on the order: in r²SCAN and on the same k-points, another state, with a net moment of 1.0 μB per formula unit, has a gap that is 0.06 eV wider.", "Beside the open 4f shell of trivalent Ce, the gap in r²SCAN usually opens at the 4f levels, and one of this size was typically a third of HSE06's in our tests."], "on_the_method": {"known_error": "We have no test on magnets or on bands as narrow as its electrons' and holes', whose masses depend strongly on the functional, and whose real carriers often hop as small polarons."}}, "run_times": {"this_property": ["r²SCAN single point with band energies, 10 runs (18 atoms, 144 k-points, spin-polarised): from 2.0 min (bands at 560 k-points) to 6.7 min (bands at 320 k-points) on 16 vCPUs, summing to 48 min.", "BoltzTraP2, band interpolation and Boltzmann transport, 2 runs (18 atoms, 16 bands): 11 s (222 irreducible k-points) and 24 s (752 irreducible k-points) on 4 vCPUs (AMD EPYC).", "Together these used 13 vCPU-hours."]}}